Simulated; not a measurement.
{"material": "Fm-3m CsF(100) on P2₁2₁2₁ Tl₂S₅(001)", "family": "junctions of semiconductors and insulators", "design": {"substrate": "Tl2S5", "film": "CsF", "fit": 1}, "method": "Our DFT code. r²SCAN+rVV10 with PAW at 480 eV and a dipole correction, on two stoichiometric slabs that meet at one interface, in vacuum. A metal's slab is about 12 Å thick, and another's about 18 to 22 Å, or less in the densest crystals. The learned potential PET-MAD, with D3, thins the strained film, relaxes each slab's far face, and searches the placings of a few stored endings. It moves a magnetic metal, and some other magnets, only as a whole, and those thin as a usual metal does. For up to three pairs of endings, DFT then relaxes up to 6 Å on each side of the interface, with the rest of the film rigid, and the same atoms of each slab alone. The values are those of the pair with the highest work of separation less the cost of its two cuts, which is the potential's less what the bare slabs gain in DFT. Band edges are the unstrained bulk crystals' in HSE06, plus spin–orbit shifts from r²SCAN in VASP where an element is as heavy as Cu (in a magnet, only with Se, Br, Te or I). They are lined up by the atoms' potentials in each slab's middle, and followed to the interface along any field there. Where a metal's carriers enter r²SCAN's own bands, they are read just behind the relaxed atoms. The crystals were relaxed once beforehand in VASP's r²SCAN+rVV10, and PET-MAD ranked their faces.", "check_against_measurements": {"summary": "The valence offsets were compared with published measurements on 103 pairs, whatever face was measured, and the conduction offsets on 40, many of them derived from measured gaps. They were 0.91 and 0.93 eV off (root mean square). Half of the valence offsets were within 0.38 eV, but 19 missed by over 1 eV, and the worst by 3.9 eV. Sorted afterwards, those with a face that is said to be made neutral by a partly filled plane, or with a warning of a field, did no better than predicting no change, and those with a gap of over 6 eV were about 1.2 eV off. The work and the dipole are unchecked. About a fifth of the library was added after this comparison: most of its magnets, ordered alloys and semimetals, every crystal of over 24 atoms, and those with Pr, Nd or a noble gas.", "properties": {"valence offset": {"bar": "missed, with a mean error in a change of 0.92 eV, against a bar of 0.35 and 1.76 for predicting no change", "least_change_taken_as_resolved": "0.95 eV"}, "conduction offset": {"bar": "missed, with a mean error in a change of 0.70 eV, against a bar of 0.35 and 1.42 for predicting no change", "least_change_taken_as_resolved": "0.95 eV"}}}, "known_limit": "Our DFT code often warns that a k-mesh, which is shifted off Γ, lacks the crystal's symmetry. For 107 bulk crystals with that warning, the HSE06 gaps were within 0.1 eV of VASP's. Its effect on the slabs is untested.", "no_result": "The band edges of bulk Tl₂S₅ couldn't be calculated, so no DFT was run on the interface. The electrons did not reach self-consistency.", "run_times": ["structure search with the learned potential PET-MAD and D3 (154 atoms): 229 s on 16 vCPUs (AMD EPYC).", "r²SCAN+rVV10 potentials and edges of a bulk crystal in our DFT code, 2 runs (2 to 28 atoms): 6 to 10 s each on 16 vCPUs (AMD EPYC).", "HSE06 band edges of a bulk crystal in our DFT code (28 atoms): 12 s on 60 vCPUs (AMD EPYC).", "HSE06 band edges of a bulk crystal in our DFT code (2 atoms): 6 s on 16 vCPUs (AMD EPYC)."]}